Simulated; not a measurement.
{"reaction": "IrH(CO)3 + N2O → IrH(O)(CO)3 + N2", "what": "Oxidation in the gas: N2O gives its O to the metal.", "about": "One reaction of two uncharged molecules in the gas. The first is a precursor for atomic layer or chemical vapour deposition, a fragment of one or the product of its earlier exchanges, and the other a co-reactant, etchant, by-product or radical that it may meet. Such reactions run where doses overlap, and are only analogues of those on a surface. The reaction was listed by rule, so the same pair may react faster in another way, and its molecules may never have been made. Each is taken as a monomer, though some, such as BH3 and many of Al's, dimerise. Formulas show which atoms are joined, and no multiple bonds.", "method": {"program": "PySCF 2.15.1, in Gaussian basis sets with density fitting. Elements beyond Kr have scalar-relativistic core potentials, and lighter ones no relativity.", "search": "The learned potential OrbMol-v2 searched each molecule's shapes, conformers and spins. It sought the path from random guesses with the bonds half made, and by drawing the free molecules together, and followed each saddle down on both sides. Isomers of one complex are taken to interconvert freely.", "structures": "The lowest few forms of each molecule and the lowest path's saddles were relaxed in ωB97X-D3(BJ), in def2-TZVP with def2-SVP on C and H. So were that path's intermediates, and the reactants' complex and the deepest one where the potential binds them by over 34 kJ/mol, in one whole spin. That functional also gave the harmonic vibrations (by finite differences), the dipoles, the Mayer bond orders and the Hirshfeld charges, whose free atoms are spherical, spin-restricted Hartree–Fock ones.", "energies": "Single points on those structures in def2-TZVPD, with no counterpoise correction. ωB97M-V is the main method, and each molecule has the spin that is lowest in it. Open shells are unrestricted, and so is a singlet saddle, pair's complex or molecule with a partly filled d shell, where ωB97X-D3(BJ) finds that lower. Those states were tested for stability only in that functional, from which the others start. The d⁰ molecules of Cr, Ru and Os were tested too, unless a doubt says otherwise, but are taken as open shells only where all four functionals prefer that by 8 kJ/mol or more, since exact exchange favours it. Other singlet molecules are restricted and untested. r²SCAN has no exact exchange, and usually puts barriers too low. Spin–orbit coupling is left out, but for the levels of free O, OH and halogen atoms, which are from separate first-order PBE0 runs in our DFT code.", "CCSD(T)": "On restricted Hartree–Fock orbitals with a frozen core, in def2-TZVPP, plus MP2's change on going to def2-QZVPP. It isn't extrapolated to a complete basis. Transition metals' outer s and p shells, and the d shells of Ga to Br and In to I, are correlated in these valence bases with no counterpoise correction, which overbinds their saddles and complexes (by up to 26 kJ/mol, or 39%, in a few tests in MP2).", "thermal_terms": "Ideal gases at 1 bar, of rigid rotors with unscaled harmonic vibrations, each in one conformer. The entropy of modes under about 100 cm⁻¹ is damped by Grimme's formula. All the methods share these terms."}, "known_errors": ["Against measurements on small molecules, ωB97M-V missed three of our five marks. Its reaction enthalpies are off by 7 kJ/mol on average (8%) in 27 cases with no transition metal, which passed, and by 20 (24%) in 14 with one, which missed. Its 16 rates of abstraction are off threefold on average, which passed. Its 12 other rates are off twentyfold, and their changes between like cases by 106%, which missed. The worst are its only two of transition metals: Ti(NMe2)4 with NH3 is ten million times too slow, for no known reason, and Fe(CO)4 with H2, which changes spin, 20,000 times too fast. Its 20 activation energies are off by 7 kJ/mol (42%), which missed. In that order CCSD(T), which lacks that Ti case, is off by 6%, 16%, elevenfold, eightfold and 21%. Four more cases have no calculated rate. Nearly all the rates are of silanes and germanes, and none is of Mo, W, Ru, Rh or Ir, nor of an exchange between centres, a silylation, an addition to an oxo or a transfer of O.", "In 47 random cases with a rate, most of them small, a separate search from other random starts gave one over ten times higher in 1 (2%), by 300,000 times, and over ten times lower in 2.", "DFT refines only the potential's lowest saddle for a stage, unless that fails. "], "molecules": {"IrH(CO)3": {"spin": "singlet", "charges_e": ["Ir -0.10"], "dipole_D": 0.53, "symmetry_number": 2}, "N2O": {"spin": "singlet", "reacting_bonds": ["N–O 1.18 Å, order 1.74"], "charges_e": ["N +0.22"], "dipole_D": 0.16, "symmetry_number": 1}, "IrH(O)(CO)3": {"spin": "singlet", "reacting_bonds": ["Ir–O 1.83 Å, order 1.37"], "charges_e": ["Ir +0.14"], "dipole_D": 3.43, "symmetry_number": 1}, "N2": {"spin": "singlet", "dipole_D": 0.0, "symmetry_number": 2}}, "reaction_enthalpy_at_298_K_kJ_mol": {"ωB97M-V": -75.0, "PW6B95-D3(BJ)": -47.7, "PBE0-D3(BJ)": -32.7, "r²SCAN-D4": -48.5, "CCSD(T)": -102.6, "range": "69.9 kJ/mol, 114% of their mean size", "signs": "agree"}, "of_which_zero_point_kJ_mol": -5.4, "reaction_entropy_at_298_K_J_mol_K": -2.1, "ωB97M-V_reaction_free_energy_at_1_bar_kJ_mol": {"100 °C": -74.1, "200 °C": -73.9, "300 °C": -73.7, "400 °C": -73.5}, "paths": [{"whole_spin": "singlet", "tries": 680, "path": "The lowest found, which DFT didn't confirm whole, so it has no rate. A lower one may exist.", "stages": [{"no_saddle_in_DFT": "The potential has one between the reactants' complex and the products' complex. DFT converged one from it, but its descents didn't reach those minima.", "electronic_energy_of_the_potentials_saddle_over_the_free_reactants_kJ_mol": {"ωB97M-V": 197.9, "PW6B95-D3(BJ)": 199.0, "PBE0-D3(BJ)": 207.9, "r²SCAN-D4": 179.5, "range": "28.4 kJ/mol, 14% of their mean size", "signs": "agree"}}]}], "doubts": ["Some of these results are doubtful; see the notes after them."], "notes_on_the_results": {"doubts": ["In ωB97X-D3(BJ) IrH(O)(CO)3 has a singlet form at least 153 kJ/mol lower, in which a new C–O bond has formed, so it may not last.", "On the potential the singlet saddle's descent towards the products stops in a strained form, about 236 kJ/mol over them. The way between the two wasn't sought, so the barrier may be higher."]}, "run_times": ["search over shapes, conformers and spins, with the learned potential OrbMol-v2, 4 runs (2 to 9 atoms): 12 to 55 s each on 4 vCPUs (AMD EPYC, Intel Xeon).", "ωB97X-D3(BJ) relaxations and vibrations, and single points in four functionals, in PySCF (8 atoms): 1,010 s on 16 vCPUs (AMD EPYC).", "ωB97X-D3(BJ) relaxations and vibrations, and single points in four functionals, in PySCF, 2 runs (2 to 3 atoms): 9 to 39 s each on 4 vCPUs (AMD EPYC).", "ωB97X-D3(BJ) relaxations and vibrations, and single points in four functionals, in PySCF (9 atoms): 2,110 s on 8 vCPUs (Intel Xeon).", "search for a reaction's path, with the learned potential OrbMol-v2, 3 runs (11 atoms): 530 to 831 s each on 16 vCPUs (AMD EPYC).", "ωB97X-D3(BJ) saddle search and vibrations, and single points in four functionals, in PySCF (11 atoms): 5,551 s on 8 vCPUs (AMD EPYC).", "CCSD(T) in a triple-zeta basis, and MP2 in that and a quadruple-zeta one, in PySCF, 2 runs (8 to 9 atoms): 777 to 790 s each on 16 vCPUs (AMD EPYC, Intel Xeon).", "CCSD(T) in a triple-zeta basis, and MP2 in that and a quadruple-zeta one, in PySCF, 2 runs (2 to 3 atoms): 11 to 19 s each on 4 vCPUs (AMD EPYC)."]}